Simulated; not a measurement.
{"property": "local vibrational modes of a defect", "host": "4H-SiC", "formula": "SiC", "defect": "C on a site of Si paired with an interstitial C", "symbol": "C_Si–C_i", "charge": "+2", "space_group_of_the_host": "P6_3mc", "series": ["Local modes of C on a site of Si paired with another defect, in 4H-SiC", "Local modes of C_Si–C_i in 4H-SiC, by charge", "Local modes of C_Si–C_i(+2) across hosts"], "method": "Every value is calculated by DFT, and not measured, in the plane-wave PAW program VASP 6.6.1, and is in the meta-GGA r²SCAN unless it's under another method's name. The cell has 96 sites, on the lattice of r²SCAN in our DFT code, with one mean-value k-point, a cutoff of 500 eV and the PAW files C_GW_new and Si. Its charge has a uniform background, and its forces no correction for that. Each run began with a rough one in PBEsol, from neutral atoms, whose mismatch in charge can set off a BRMIX warning there. The form and spin that it starts from were the lowest at this charge in HSE06, in a search of many sites, shapes and spins in our DFT code, on an earlier build, in which this charge is stable for some Fermi levels. That leaves out states whose carrier spreads into the host's bands. Such a search misses a lower form in about 4% of cases. r²SCAN relaxed that start, and moved each light atom (C#2 and C#1) by ±0.02 Å along three axes. The other force constants began as the perfect supercell's in r²SCAN, with guessed springs for new bonds. Those that a local mode needs were then calculated, by further moves along it, until at least 95% of it lay along calculated moves. That analysis is by our own code. To compare methods, the screened hybrid HSE06 and the GGAs PBEsol and RPBE were each set to relax the defect in that cell, and to move it there along the highest of those modes, up to three (only the highest of a degenerate set), allowing for a small change in their shape. All keep that one lattice. Each method's own would change its values. There is no dispersion term, spin–orbit coupling, temperature or zero-point expansion of the lattice.", "lab_check": "For modes of heavier atoms, r²SCAN passed a check against 45 measured lines in semiconductors, with none in an oxide. It found no mode for one. Its harmonic values of the rest were 2.0% off on average and 9% at worst, and its changes between defects in one host were 8% off, with the right sign in 269 of the 270 that were over 3%. HSE06 was about 2% off, and PBEsol and RPBE 3 to 4% too low. Over both H and heavier atoms, 45 isotope shifts were 4.6% off. Most of the measured lines were read in abstracts, reviews and tables, and no mode in a gap of the host's bands was among them.", "known_error": "In 95 defects in oxides, nitrides and other crystals with wide gaps, a cell of about twice this size changed local modes by 0.5% on average and 2.6% at most, but for one that relaxed otherwise. A 2×2×2 k-mesh changed those of about 120 defects by 0.2% on average and 3% at most. Harder PAW files at 950 eV changed 115 defects' modes by 0.5% on average and 7% at most. Moving every atom changed three defects' by at most 0.2%. A mode near a band's edge can count as local in one cell and not in another, and one can be missed if it's weakly localised, above all in a gap, or if it lies mostly on a displaced neighbour. Under 1,000 cm⁻¹ HSE06's values, which come from its forces, are now and then rough. ", "definitions": "A local mode here lies outside the perfect crystal's phonon bands (over 1% above their top, or in a gap and 2.5% clear of them), and has at least 30% of its kinetic energy on the light atoms and their neighbours. The defect's other atoms may have modes of their own, which are given apart, and only where they were calculated and lie over 2% above the bands. The point group is that of the atoms within about 3 Å of the defect, to 0.05 Å. Modes that it makes degenerate are given as one, at their mean, since the cell's shape and its k-points can split them, and can lower the point group too. Wavenumbers are harmonic unless they're called anharmonic, and are for each element's commonest isotope. Whether a mode shows in infrared absorption or Raman scattering isn't calculated. A light atom's force constants and own wavenumbers are with every other atom held, along its three principal axes, and aren't lines of a spectrum. Its quartiles are those of the wavenumbers among which its kinetic energy along that axis is shared once all atoms move. Inside the host's bands these are rough, since they rest mostly on the perfect crystal's force constants, and are no sharp lines. A small v is a vacancy.", "structure_in_r²SCAN": {"shape": "One C lies 0.71 Å from a 4-fold site of Si, with 3 C at 1.40 to 1.47 Å. One C lies 0.69 Å from a 4-fold site of Si, with 3 C at 1.40 to 1.46 Å. Those two atoms are 1.40 Å apart.", "point_group": "Cs", "atoms_Å": {"C#1": "0.000 0.000 0.000", "C#2": "1.004 -0.566 -0.797", "C#3": "0.662 -1.957 -1.098", "C#4": "2.037 0.424 -1.100", "C#5": "-1.038 0.601 -0.844", "C#6": "0.330 -0.194 1.418"}, "largest_force_left_eV/Å": 0.005}, "electrons_in_r²SCAN": {"net_spin_μB": 0, "least_gap_within_one_spin_at_the_k_point_eV": 1.76, "energies_of_other_net_spins_above_it_unrelaxed_eV": {"2 μB": 1.78}}, "top_of_the_host's_phonon_bands_in_r²SCAN": "956 cm⁻¹, from the force constants of a perfect cell of 160 sites. Those lack the long-range field of the longest longitudinal optical waves, which may lie higher, or in a gap. Without that field a gap among the optical bands can also close, and a mode in it then isn't listed.", "local_modes": [{"r²SCAN_wavenumber_cm⁻¹": 1427, "degeneracy": 1, "lies": "49% above the host's phonon bands", "motion": "It's shared by C#1 and C#2.", "shares_of_its_kinetic_energy": {"C#2": 0.49, "C#1": 0.48}, "moves_for_a_longest_of_1": {"C#1": "-0.71 0.40 0.56", "C#2": "0.72 -0.39 -0.57", "C#3": "-0.05 0.08 0.05", "C#4": "-0.10 0.00 0.05", "C#5": "0.09 -0.05 -0.02", "C#6": "0.05 -0.03 -0.08"}, "changes_of_bonds_with_those_moves": {"C#1–C#2": 1.99, "C#2–C#4": -0.45, "C#2–C#3": -0.39, "C#1–C#5": -0.42, "C#1–C#6": -0.39}, "direction_of_C#2's_move": "55° from the c axis", "isotopes_in_r²SCAN": [{"change": "¹³C in place of ¹²C at C#2 and C#1", "wavenumber_cm⁻¹": 1372, "shift_cm⁻¹": -54.8}], "by_method_cm⁻¹": {"r²SCAN": 1427, "HSE06": 1449, "PBEsol": 1409, "RPBE": 1407}, "methods'_range_as_%_of_their_mean": 3.0}, {"r²SCAN_wavenumber_cm⁻¹": 1160, "degeneracy": 1, "lies": "21% above the host's phonon bands", "shares_of_its_kinetic_energy": {"C#2": 0.56, "C#3": 0.2, "C#4": 0.2}, "moves_for_a_longest_of_1": {"C#2": "0.49 0.87 0.01", "C#3": "-0.17 -0.57 -0.09", "C#4": "-0.40 -0.43 0.08"}, "changes_of_bonds_with_those_moves": {"C#2–C#4": -1.53, "C#2–C#3": 1.54}, "direction_of_C#2's_move": "90° from the c axis", "isotopes_in_r²SCAN": [{"change": "¹³C in place of ¹²C at C#2 and C#1", "wavenumber_cm⁻¹": 1135, "shift_cm⁻¹": -25.3}], "by_method_cm⁻¹": {"r²SCAN": 1160, "HSE06": 1193, "PBEsol": 1192, "RPBE": 1171}, "methods'_range_as_%_of_their_mean": 2.8}, {"r²SCAN_wavenumber_cm⁻¹": 1138, "degeneracy": 1, "lies": "19% above the host's phonon bands", "shares_of_its_kinetic_energy": {"C#1": 0.56, "C#5": 0.21, "C#6": 0.19}, "moves_for_a_longest_of_1": {"C#1": "0.49 -0.29 0.82", "C#3": "0.02 0.00 0.04", "C#4": "0.04 -0.01 0.04", "C#5": "-0.42 0.23 -0.39", "C#6": "-0.16 0.09 -0.55"}, "changes_of_bonds_with_those_moves": {"C#1–C#5": 1.55, "C#1–C#6": -1.52}, "direction_of_C#1's_move": "35° from the c axis", "isotopes_in_r²SCAN": [{"change": "¹³C in place of ¹²C at C#2 and C#1", "wavenumber_cm⁻¹": 1114, "shift_cm⁻¹": -24.5}], "by_method_cm⁻¹": {"r²SCAN": 1138, "HSE06": 1171, "PBEsol": 1169, "RPBE": 1148}, "methods'_range_as_%_of_their_mean": 2.8}, {"r²SCAN_wavenumber_cm⁻¹": 1012, "degeneracy": 1, "lies": "6% above the host's phonon bands, but so near them that the longest longitudinal optical waves, which the cell lacks, may reach it", "shares_of_its_kinetic_energy": {"C#4": 0.17, "C#3": 0.16, "C#1": 0.15, "C#6": 0.14, "C#5": 0.14, "C#2": 0.14}, "moves_for_a_longest_of_1": {"C#1": "-0.66 0.36 0.57", "C#2": "-0.64 0.36 0.52", "C#3": "0.08 -0.91 -0.37", "C#4": "0.84 0.39 -0.37", "C#5": "0.77 -0.44 0.20", "C#6": "0.10 -0.04 -0.91"}, "changes_of_bonds_with_those_moves": {"C#2–C#4": 1.25, "C#2–C#3": 1.22, "C#1–C#5": -1.13, "C#1–C#6": -1.21}, "isotopes_in_r²SCAN": [{"change": "¹³C in place of ¹²C at C#2 and C#1", "wavenumber_cm⁻¹": 1001, "shift_cm⁻¹": -10.9}]}, {"r²SCAN_wavenumber_cm⁻¹": 698, "degeneracy": 1, "lies": "in the gap between the host's phonon bands, from 627 to 740 cm⁻¹", "motion": "It's mostly a motion of other atoms, with under a tenth of its kinetic energy on C#2 and C#1.", "shares_of_its_kinetic_energy": {"C#6": 0.25, "C#3": 0.15, "C#4": 0.14, "C#5": 0.12}, "moves_for_a_longest_of_1": {"C#1": "0.06 -0.03 -0.05", "C#2": "-0.12 0.08 0.00", "C#3": "-0.65 -0.06 0.40", "C#4": "-0.24 0.59 0.41", "C#5": "0.20 -0.12 -0.65", "C#6": "0.87 -0.50 -0.07"}, "changes_of_bonds_with_those_moves": {"C#1–C#2": -0.19, "C#2–C#4": 0.17, "C#2–C#3": 0.17, "C#1–C#5": 0.21, "C#1–C#6": 0.22}}], "light_atoms_in_r²SCAN": [{"atom": "C#2", "neighbours_Å": {"C#1": 1.401, "C#4": 1.463, "C#3": 1.463}, "principal_axes": [{"axis": "-0.72 0.39 0.57", "force_constant_eV/Å²": 55.3, "own_wavenumber_cm⁻¹": 1120, "quartiles_cm⁻¹": [580, 1010, 1430]}, {"axis": "-0.49 -0.87 -0.01", "force_constant_eV/Å²": 37.4, "own_wavenumber_cm⁻¹": 920, "quartiles_cm⁻¹": [420, 1160, 1160]}, {"axis": "0.50 -0.29 0.82", "force_constant_eV/Å²": 20.9, "own_wavenumber_cm⁻¹": 688, "quartiles_cm⁻¹": [590, 600, 830]}]}, {"atom": "C#1", "neighbours_Å": {"C#2": 1.401, "C#5": 1.466, "C#6": 1.469}, "principal_axes": [{"axis": "-0.72 0.40 0.57", "force_constant_eV/Å²": 55.1, "own_wavenumber_cm⁻¹": 1117, "quartiles_cm⁻¹": [580, 1010, 1430]}, {"axis": "-0.49 0.29 -0.82", "force_constant_eV/Å²": 35.9, "own_wavenumber_cm⁻¹": 902, "quartiles_cm⁻¹": [420, 1140, 1140]}, {"axis": "0.49 0.87 0.01", "force_constant_eV/Å²": 20.1, "own_wavenumber_cm⁻¹": 674, "quartiles_cm⁻¹": [580, 600, 820]}]}], "bonds_by_method_Å": {"C#1–C#2": {"r²SCAN": 1.401, "HSE06": 1.403, "PBEsol": 1.408, "RPBE": 1.409}}, "host_crystal": {"primitive_cell_Å": ["3.0779 0.0000 0.0000", "-1.5390 2.6655 0.0000", "0.0000 0.0000 10.0772"], "supercell_matrices": {"96 sites": [[4, 2, 0], [-2, 2, 0], [1, 2, 1]]}}, "run_times": ["r²SCAN relaxation, force constants and local modes, in VASP, in the small cell (97 atoms): 3,055 s on 16 vCPUs (AMD EPYC).", "HSE06 relaxation and displacements, in VASP, in the small cell (97 atoms): 1,486 s on 32 vCPUs (AMD EPYC).", "PBEsol relaxation and displacements, in VASP, in the small cell (97 atoms): 237 s on 16 vCPUs (AMD EPYC).", "RPBE relaxation and displacements, in VASP, in the small cell (97 atoms): 179 s on 16 vCPUs (AMD EPYC).", "r²SCAN single point at another spin, in VASP, in the small cell (97 atoms): 167 s on 16 vCPUs (AMD EPYC)."]}